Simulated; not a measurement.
{"film": "amorphous In–Ga–Sn–Zn oxide (In:Ga:Sn:Zn = 2:1:1:2)", "defect": "an oxygen vacancy", "series": "Oxygen vacancies in amorphous In–Ga–Sn–Zn oxide (In:Ga:Sn:Zn = 2:1:1:2), from site to site", "method": "Plane-wave PAW DFT in our DFT code, at the one k-point (¼, ¼, ¼) and at the film's own fixed lattice. r²SCAN found the structures, with the middle of a smooth cutoff at 330 eV in the searches and then at 540 eV. HSE06, DD-PBE0 and HISS are single points at those structures, at 510 eV. DD-PBE0 has 1/ε∞ = 0.259 of exact exchange, by the film's calculated ε∞, and HISS is a double range-separated hybrid. An even number of electrons was relaxed without spin, and then tested for a lower magnetic state in r²SCAN, but in the hybrids only at saddles with a narrow gap. \"HSE06, relaxed\" is no single point, but has each structure converged again in HSE06. At each charge DFT relaxed starting structures about the site, and for a full shell that stayed there a learned potential proposed more. The lowest form at the site was taken, which needn't be the lowest in the cell. Where hops were searched, it then settled, step by step, into any lower minimum that it reaches with its electrons kept, either over less than 0.2 eV or, if that minimum is no hop away, by a way no higher than its lowest hop. Values are for the settled form unless they say otherwise. A vacancy lies at that O site of the perfect film which is left over when all O are matched to those by the least movement, so it can move while trapped electrons stay on some of the same metals. An ionised one often settles at another site, and its main level then includes that move. Annealing, which wasn't done, would let an ionised one find lower sites and the glass close up further about it, and so raise its levels. Where no other start held two electrons, some moved metals or an O by 1 to 3 Å to make room for them, and how fast such a form arises is unknown. A hop moves an O or H by over 1.5 Å to another site, or changes what an H is bonded to. It keeps any trapped electrons at every minimum and saddle on its way, and in r²SCAN has a barrier back of at least 0.15 eV. Its barrier is r²SCAN's highest saddle over the start, with no zero-point energy or correction for images. Where it has several, those within 0.1 eV of that one were tested too, and some lower ones, as where its prefactor is large. Its rate adds the waiting time over any of them that lengthens the wait by a quarter or more in some method. An untested one may still be the slowest. A rate is along that one way, and counts no time in any minimum but the start. A hop's end may fall further. A single hop may be undone, so these aren't the activation energies of diffusion. Climbing-image nudged elastic bands (NEBs) ran towards the likeliest neighbouring minima. A saddle was sought at each hump, and any that converged was relaxed down both sides, until saddles, or NEBs with no hump, joined the two ends, or a few rounds had run. The lowest hops found are given, with each sort of end in turn. Rates are from harmonic transition-state theory with quantum modes and no thermal expansion, times Skodje and Truhlar's tunnelling factor for a parabolic barrier. A prefactor is one saddle's rate divided by exp(−barrier/kT), so it includes the zero-point energy, which the barrier leaves out. Every method's rate has r²SCAN's prefactor, in which any other mode within 15 cm⁻¹ of zero counts as 15. The modes are the whole cell's, at the lower cutoff. Structures and charges are r²SCAN's. A metal counts as bonded to O and to H within 2.65 and 2.45 Å for In, 2.35 and 2.2 Å for Ga, 2.6 and 2.35 Å for Sn and 2.5 and 2.25 Å for Zn. A bond to O is broken or made if it passes that by 0.15 Å on both sides. Coordinates are in Å from the O, the vacant site, the H or the middle of two H.", "film's_making": "The film is modelled by 6 cubic and periodic cells of 145 atoms, with no surface and no hydrogen of their own. They're fully oxidised (In at +3, Ga at +3, Sn at +4, Zn at +2), so no cation dopes them, and they have no carriers. A learned potential cooled each from a melt, at 30 K/ps from 1,900 to 700 K, at no pressure. Its cations began mixed at random, and cells so small can't show whether they would separate. 1 more of this film's cells was dropped for beginning to crystallise. r²SCAN relaxed the cells to zero pressure, though a cube keeps a shear stress, mostly of 1 to 2 GPa, and aged them: it put a vacancy (neutral, and +2) or a proton at each O, or a hydride beside each metal atom, relaxed, undid that and relaxed again, and kept forms that were over 0.04 eV lower with no O–O or metal–metal bond. A wider search can still find lower ones. A sputtered or ALD film isn't made so, and its structure may differ.", "known_errors": "A random sample of defects was repeated, across some tens of amorphous oxides of In or Sn with various other cations. At the same structures, 55 r²SCAN barriers differed in VASP by 0.04 eV (root mean square; 5% of their mean). Against the RPA at the same structures, 227 barriers differed by 14% of their mean in r²SCAN, 8% in HSE06, 7% in DD-PBE0 and 18% in HISS (root mean squares). On average r²SCAN's were 7% lower, and HISS's 7% higher. The following tests are of the same methods in amorphous In–Ga–Zn oxides, and not in this film. At 34 sites r²SCAN's search was repeated with twice the effort and another seed. Of their 50 lowest barriers, 37 stayed within 0.05 eV. The rest moved by a median of 24%, and three several-fold, mostly as the defect began in another form. At the full cutoff and with opposite finite differences, 12 hops' r²SCAN prefactors moved by 0.08 of a decade (root mean square; 20%), but the harmonic approximation itself wasn't tested. Converged again in cells eight times as large, in r²SCAN at the lower cutoff, 61 barriers moved by 0.10 eV (root mean square; 12% of their mean), and most where the defect rearranges the film widely. Nine more had saddles whose filled level lay over r²SCAN's conduction edge or within 0.3 eV of it, and at least four of those ionised. Even with their electrons kept at the defect, the nine fell by 25% on average (17% in HSE06 at those structures), and two by over 75%. ", "lab_check": "Nothing that this method gives for defects in this film has been checked against measurements. Against six measured amorphous oxides with Sn or Mg, HSE06's gaps were on average 31% too narrow, and HISS's and DD-PBE0's 12 and 15% off (root mean squares). What follows is of the same method in oxides of In, Ga and Zn alone. We found no measured barrier or rate that is known to be this defect's, so these values are unchecked. Models of films' anneals and transistors' drift that were built on like calculations have missed their tests against measurements.", "cell": {"atoms": "In20 Ga10 Sn10 Zn20 O85", "side_Å": 12.18, "film's_density_g/cm³": 6.36}, "site": "cell 4, site 111 (InGa2Zn), an O that was chosen at random, apart from its cell's others", "charges": [{"charge": "+2", "start": {"vacant_O_site_in_the_perfect_film,_which_isn't_the_chosen_one": {"its_metals_(and_how_many_O_each_has)": "Ga at 1.81 Å (4 O), Zn at 1.97 Å (4 O), In at 2.13 Å (5 O)", "Bader_charge_e": -1.28, "electron's_potential_energy_over_the_mean_at_O_eV": 0.33}}, "search": "27 relaxations at neighbouring places, 49 NEBs and 44 saddles", "hops": [{"hop": "the vacancy moves", "saddles_on_the_way": 2, "at_the_highest": "a rearrangement on the way", "film's_change": {"furthest_move": "O by 2.08 Å", "move_over_0.5_Å": "1 O and 1 Zn", "bonds_broken": "2 In–O and 1 Zn–O", "bonds_made": "1 In–O, 1 Ga–O and 3 Zn–O"}, "saddle": {"its_unstable_mode_moves_most": "O", "moving_O's_metals": "Zn at 1.86 Å (4 O), Ga at 1.93 Å (5 O), In at 2.65 Å (6 O)", "atoms_within_3.5_Å_of_the_moving_O_xyz": "O 0.00 0.00 0.00; Zn 0.10 -1.09 -1.51; Ga 0.75 -0.14 1.78; In 1.87 1.80 -0.52; O -0.92 0.76 2.39; O 1.44 1.60 1.68; O 2.13 -1.47 1.55; In -2.56 -0.15 1.62; O 2.94 0.08 -0.76; Zn -0.44 2.62 1.71; O 0.17 3.17 -0.34; In -1.65 2.48 -1.14; O -3.22 -0.45 -0.27; O 1.01 -2.95 -1.17; O 1.23 -0.70 -3.16", "imaginary_wavenumber_cm⁻¹": 96}, "end": {"metals_about_the_emptied_site": "In2Zn"}, "end_over_the_start_eV": {"r²SCAN": -0.07, "HSE06": -0.08, "DD-PBE0": -0.07, "HISS": 0.01, "HSE06, relaxed": -0.07}, "barrier_eV": {"r²SCAN": 0.38, "HSE06": 0.41, "DD-PBE0": 0.42, "HISS": 0.53, "HSE06, relaxed": 0.43}, "barrier's_range_across_methods": {"eV": 0.15, "percent_of_their_mean": 36}, "zero-point_change_eV": -0.05, "other_saddles_that_slow_it": [{"over_r²SCAN's_highest_eV": {"r²SCAN": -0.01, "HSE06": 0.01, "DD-PBE0": 0.01, "HISS": 0.03}, "imaginary_wavenumber_cm⁻¹": 81, "zero-point_change_eV": -0.05, "prefactor_THz": {"100 °C": 41.0, "250 °C": 34.0, "400 °C": 31.0}}], "rates": {"100 °C": {"prefactor_THz": 26.0, "log10_of_the_rate_per_second": {"r²SCAN": 8.2, "HSE06": 7.5, "DD-PBE0": 7.4, "HISS": 5.8, "HSE06, relaxed": 7.4}, "range_in_decades": 2.3}, "250 °C": {"prefactor_THz": 22.0, "log10_of_the_rate_per_second": {"r²SCAN": 9.5, "HSE06": 9.1, "DD-PBE0": 9.0, "HISS": 7.9, "HSE06, relaxed": 9.0}, "range_in_decades": 1.7}, "400 °C": {"prefactor_THz": 21.0, "log10_of_the_rate_per_second": {"r²SCAN": 10.3, "HSE06": 9.9, "DD-PBE0": 9.9, "HISS": 9.0, "HSE06, relaxed": 9.9}, "range_in_decades": 1.3}}, "notes": ["Its rates count the other saddle given too, while the barrier and the prefactor beside them are those of r²SCAN's highest alone. A height over it is from single points at both saddles, as the search left them, with spin tested only at a narrow gap. Relaxed HSE06 takes HSE06's."]}, {"hop": "the vacancy moves", "saddles_on_the_way": 2, "film's_change": {"furthest_move": "O by 2.37 Å", "move_over_0.5_Å": "4 O, 1 Ga and 2 Zn", "bonds_broken": "1 In–O, 1 Sn–O and 2 Zn–O", "bonds_made": "1 In–O and 3 Zn–O"}, "saddle": {"its_unstable_mode_moves_most": "O", "moving_O's_metals": "Ga at 1.87 Å (4 O), In at 2.02 Å (5 O)", "atoms_within_3.5_Å_of_the_moving_O_xyz": "O 0.00 0.00 0.00; Ga -1.85 -0.22 -0.12; In 0.72 1.86 0.33; O -1.62 -1.74 1.01; O -0.82 2.44 -0.96; Sn 1.74 -0.53 -2.11; Zn -0.86 -0.83 2.62; O -0.05 -0.34 -2.95; Zn -0.61 1.57 -2.63; Zn -0.24 -3.15 0.39; O 2.38 1.17 1.80; O -2.61 -0.69 -1.73; O 3.09 0.28 -0.83; O 1.60 -2.42 -1.39; Zn -1.17 -1.87 -2.53; O -3.26 0.62 0.85", "imaginary_wavenumber_cm⁻¹": 95}, "end": {"metals_about_the_emptied_site": "InGaSn"}, "end_over_the_start_eV": {"r²SCAN": -0.33, "HSE06": -0.34, "DD-PBE0": -0.34, "HISS": -0.33}, "barrier_eV": {"r²SCAN": 0.41, "HSE06": 0.38, "DD-PBE0": 0.38, "HISS": 0.41, "HSE06, relaxed": 0.39}, "barrier's_range_across_methods": {"eV": 0.04, "percent_of_their_mean": 9}, "zero-point_change_eV": -0.01, "other_saddles_that_slow_it": [{"over_r²SCAN's_highest_eV": {"r²SCAN": 0.0, "HSE06": 0.05, "DD-PBE0": 0.06, "HISS": 0.16}, "imaginary_wavenumber_cm⁻¹": 54, "zero-point_change_eV": -0.04, "prefactor_THz": {"100 °C": 20.0, "250 °C": 18.0, "400 °C": 16.0}}], "rates": {"100 °C": {"prefactor_THz": 2.0, "log10_of_the_rate_per_second": {"r²SCAN": 6.7, "HSE06": 7.0, "DD-PBE0": 6.9, "HISS": 5.6, "HSE06, relaxed": 6.8}, "range_in_decades": 1.5}, "250 °C": {"prefactor_THz": 2.0, "log10_of_the_rate_per_second": {"r²SCAN": 8.3, "HSE06": 8.5, "DD-PBE0": 8.4, "HISS": 7.6, "HSE06, relaxed": 8.4}, "range_in_decades": 0.9}, "400 °C": {"prefactor_THz": 1.9, "log10_of_the_rate_per_second": {"r²SCAN": 9.2, "HSE06": 9.4, "DD-PBE0": 9.3, "HISS": 8.7, "HSE06, relaxed": 9.2}, "range_in_decades": 0.6}}, "notes": ["At the end, relaxing in HSE06 led to another structure, with a move of 1.1 Å, so that has no value.", "Its rates count the other saddle given too, while the barrier and the prefactor beside them are those of r²SCAN's highest alone. A height over it is from single points at both saddles, as the search left them, with spin tested only at a narrow gap. Relaxed HSE06 takes HSE06's."]}, {"hop": "the vacancy moves", "saddles_on_the_way": 1, "film's_change": {"furthest_move": "O by 1.95 Å", "move_over_0.5_Å": "1 O and 2 Zn", "bonds_broken": "3 Zn–O", "bonds_made": "2 Zn–O"}, "saddle": {"its_unstable_mode_moves_most": "O", "moving_O's_metals": "Ga at 1.76 Å (4 O), In at 1.97 Å (5 O)", "atoms_within_3.5_Å_of_the_moving_O_xyz": "O 0.00 0.00 0.00; Ga 1.73 0.33 0.07; In -1.80 0.61 -0.52; Zn 0.13 1.15 2.39; O 1.94 0.31 1.96; O -0.72 -0.63 2.63; O -2.39 -1.57 0.10; O 2.06 2.14 -0.24; Zn -1.07 -2.78 -0.71; O 3.02 -0.86 -0.48; O 0.76 1.49 -2.76; O -2.38 0.27 -2.41; O -1.35 3.02 -1.07; O -3.06 1.46 0.87", "imaginary_wavenumber_cm⁻¹": 158}, "end": {"metals_about_the_emptied_site": "InZn3"}, "end_over_the_start_eV": {"r²SCAN": 0.08, "HSE06": 0.11, "DD-PBE0": 0.12, "HISS": 0.17, "HSE06, relaxed": 0.12}, "barrier_eV": {"r²SCAN": 0.59, "HSE06": 0.58, "DD-PBE0": 0.59, "HISS": 0.57, "HSE06, relaxed": 0.59}, "barrier's_range_across_methods": {"eV": 0.01, "percent_of_their_mean": 2}, "zero-point_change_eV": 0.0, "rates": {"100 °C": {"prefactor_THz": 3.3, "log10_of_the_rate_per_second": {"r²SCAN": 4.6, "HSE06": 4.7, "DD-PBE0": 4.6, "HISS": 4.8, "HSE06, relaxed": 4.6}, "range_in_decades": 0.2}, "250 °C": {"prefactor_THz": 3.5, "log10_of_the_rate_per_second": {"r²SCAN": 6.9, "HSE06": 6.9, "DD-PBE0": 6.9, "HISS": 7.0, "HSE06, relaxed": 6.9}, "range_in_decades": 0.1}, "400 °C": {"prefactor_THz": 3.5, "log10_of_the_rate_per_second": {"r²SCAN": 8.2, "HSE06": 8.2, "DD-PBE0": 8.2, "HISS": 8.3, "HSE06, relaxed": 8.2}, "range_in_decades": 0.1}}}]}, {"charge": "0", "start": {"vacant_O_site_in_the_perfect_film": {"its_metals_(and_how_many_O_each_has)": "Ga at 1.87 Å (4 O), Ga at 1.89 Å (4 O), Zn at 2.11 Å (5 O), In at 2.26 Å (6 O)", "Bader_charge_e": -1.32, "electron's_potential_energy_over_the_mean_at_O_eV": -0.44}, "trapped_electrons": {"of_the_highest_filled_level": "Ga with 3 O has 17% (and gains 0.61 e), Ga with 3 O has 15% (and gains 0.57 e)", "closest_of_those_metals": "Ga–Ga at 2.57 Å, against 3.29 in the perfect film"}}, "search": "13 relaxations at neighbouring places, 11 NEBs and 17 saddles", "ionising": "It can give electrons to the conduction band. In r²SCAN the lowest such way found has its top 0.57 eV over the start. That is only an upper bound, and has no rate, since the band lies well over its true edge at this k-point. That way is lower than any hop that was found at this charge, so in r²SCAN it would probably ionise first.", "hops": [{"hop": "the vacancy moves", "saddles_on_the_way": 1, "film's_change": {"furthest_move": "O by 3.04 Å", "move_over_0.5_Å": "1 O and 1 Zn", "bonds_broken": "1 Ga–O and 2 Zn–O", "bonds_made": "1 In–O, 2 Ga–O and 1 Zn–O"}, "saddle": {"its_unstable_mode_moves_most": "O", "moving_O's_metals": "Zn at 1.92 Å (4 O), Zn at 1.98 Å (4 O), In at 2.20 Å (6 O), Ga at 2.22 Å (4 O)", "atoms_within_3.5_Å_of_the_moving_O_xyz": "O 0.00 0.00 0.00; Zn -0.48 -1.84 0.24; Zn -0.04 1.39 1.41; In 1.16 0.70 -1.74; Ga -1.96 0.71 -0.75; O 1.11 2.29 -0.05; O -2.03 1.07 1.22; O 2.85 0.14 -0.33; Ga -1.15 -0.99 -2.60; O -2.01 -1.75 1.47; O -0.96 -2.60 -1.52; Ga 2.81 -0.11 1.54; O -1.66 2.59 -0.95; O 1.16 -2.92 0.77; O 0.77 -0.92 -3.07", "imaginary_wavenumber_cm⁻¹": 84}, "end": {"trapped_electrons": {"of_the_highest_filled_level": "Ga with 3 O has 22% (and gains 0.71 e), Zn with 3 O has 18% (and gains 0.39 e), Zn with 4 O has 4% (and gains 0.07 e)", "closest_of_those_metals": "Ga–Zn at 2.48 Å, against 2.99 in the perfect film"}, "metals_about_the_emptied_site": "GaZn3"}, "end_over_the_start_eV": {"r²SCAN": -0.22, "HSE06": -0.16, "DD-PBE0": -0.15, "HISS": -0.09, "HSE06, relaxed": -0.16}, "barrier_eV": {"r²SCAN": 2.33, "HSE06": 2.54, "DD-PBE0": 2.57, "HISS": 2.81}, "barrier's_range_across_methods": {"eV": 0.48, "percent_of_their_mean": 19}, "zero-point_change_eV": -0.07, "rates": {"100 °C": {"prefactor_THz": 460.0, "log10_of_the_rate_per_second": {"HSE06": -19.6, "DD-PBE0": -20.1, "HISS": -23.3}, "range_in_decades": 3.6}, "250 °C": {"prefactor_THz": 380.0, "log10_of_the_rate_per_second": {"HSE06": -9.9, "DD-PBE0": -10.2, "HISS": -12.5}, "range_in_decades": 2.6}, "400 °C": {"prefactor_THz": 350.0, "log10_of_the_rate_per_second": {"HSE06": -4.5, "DD-PBE0": -4.7, "HISS": -6.5}, "range_in_decades": 2.0}}, "notes": ["At the saddle, in r²SCAN, the highest filled level lies over the conduction edge or within 0.3 eV of it, so in a larger cell the band may take its electrons.", "At the saddle, a run in relaxed HSE06 failed."]}], "notes": ["The search went on past any minimum in which its electrons stayed on the same two metals, or in the same lone pair of a Sn, Sb or Ge, and counted that as its own site."]}], "note_on_the_runs": "A run of rough relaxations has up to four, with the time of all and the steps of the longest.", "run_times": ["rough r²SCAN relaxations of a search, in our DFT code, 14 runs (144 atoms): 64 to 978 s each on 4 vCPUs (AMD EPYC, Intel Xeon).", "rough r²SCAN bands, with their saddles and descents, in our DFT code, 60 runs (144 atoms): 166 to 9,572 s each on 4 vCPUs (AMD EPYC, Intel Xeon).", "r²SCAN saddle search and single point, in our DFT code, 5 runs (144 atoms): 215 to 456 s each on 8 vCPUs (AMD EPYC, Intel Xeon).", "single points in HSE06, DD-PBE0, HISS, with the search for lower states, in our DFT code, 8 runs (144 atoms): 40 to 86 s each on one H100.", "HSE06 saddle search and single point, in our DFT code, 3 runs (144 atoms): 27 to 34 s each on one H100.", "r²SCAN relaxation and single point, in our DFT code, 4 runs (144 atoms): 117 to 347 s each on 8 vCPUs (AMD EPYC, Intel Xeon).", "HSE06 relaxation and single point, in our DFT code, 4 runs (144 atoms): 28 to 45 s each on one H100.", "the whole cell's rough r²SCAN force constants, by finite differences, in our DFT code, 8 runs (144 atoms): 124 to 151 s each on one H100.", "single points in r²SCAN, HSE06, DD-PBE0, HISS, with the search for lower states, in our DFT code, 4 runs (144 atoms): 40 to 55 s each on one H100."]}